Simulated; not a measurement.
{"material": "Fm-3m Pd(110) on F-43m GaN(110)", "family": "metals on semiconductors and insulators", "design": {"substrate": "GaN F-43m", "film": "Pd", "fit": 1}, "method": "One abrupt interface between two stoichiometric slabs in vacuum, at 0 K, with the film strained to the substrate. Indices are on the axes of each space group's standard setting. Each crystal was relaxed beforehand in r²SCAN+rVV10 in VASP. The learned potential PET-MAD ranked its faces and endings, and with D3 chose the arrangement, and but for magnetic metals and some other magnets set the film's thinning and inner displacements and each slab's far face, which DFT holds as they are. r²SCAN+rVV10 in our DFT code (PAW, 480 eV, dipole correction) relaxed up to 6 Å on each side of the interface, and the same atoms of each slab alone, for up to three pairs of endings. The values are those of the pair with the highest work of separation less the cost of its two cuts, which is the potential's less what the bare slabs gain in DFT. Band edges are those of the unstrained bulk crystals in HSE06, plus any spin–orbit shift from r²SCAN in VASP, lined up by the atoms' potentials in each slab's middle, and followed to the interface along any field there.", "check_against_measurements": {"summary": "The barriers were compared with published measurements on 249 pairs, whatever face was measured and with a pair's two barriers related by its measured gap, and were 0.45 eV off for electrons and 0.53 for holes (root mean square), with the largest misses on wide gaps. Their differences between two substrates under one metal beat predicting none, though for electrons only narrowly without the gaps of over 5 eV, but those between two metals on one substrate didn't: they were 0.44 eV off against 0.38, though 70% of those measured at 0.2 eV or more had the right sign. The works were compared with those of 62 pairs, mostly from liquid drops on ceramics or glass and then raised by 28% (the median by which the solid metals' calculated surface energies exceed their liquids' measured surface tensions), and were 0.76 J/m² too high on average, most of all on nitrides, SiC and diamond, and their differences were worse than predicting none (1.04 against 0.54 J/m²). The dipole is unchecked. Where two metals' barriers were calculated to differ by 0.65 eV or more, the measured difference was typically a third of that, so a ranking of metals is the calculation's, and may not hold in real contacts. The 25 electron barriers that were calculated at 0.6 eV or less, with 1.5 eV or more for holes, were 0.5 eV too low on average. About a fifth of the library was added after this comparison: most of its magnets, ordered alloys and semimetals, every crystal of over 24 atoms, and those with Pr, Nd or a noble gas. Eleven electron barriers with those metals, seven of them Cr's, were then 0.77 eV off, or 0.43 without Cr on BN, which was 2.2 eV too low. Three more were stopped unfinished.", "properties": {"electron barrier": {"bar": "missed, with an error in a change of substrate of 0.63 eV, against a bar of 0.40 and 1.31 for predicting no change", "least_change_taken_as_resolved": "0.65 eV"}, "hole barrier": {"bar": "missed, with an error in a change of substrate of 0.80 eV, against a bar of 0.40 and 1.71 for predicting no change", "least_change_taken_as_resolved": "0.8 eV"}}, "failed": {"a barrier's change between two metals on one substrate": "an error of 0.44 eV, against a bar of 0.40 and 0.38 for predicting no change", "work of separation": "an error in a change of 1.04 J/m², against a bar of 0.45 and 0.54 for predicting no change"}}, "known_limit": "Against measurements of liquid metals on crystals with a gap, this method's works of separation did worse than predicting no change. They are those of ideal, clean faces, and can be many times the measured ones, above all on diamond, SiC and nitrides. Our DFT code often warns that a k-mesh, which is shifted off Γ, lacks the crystal's symmetry. For 107 bulk crystals with that warning, the HSE06 gaps were within 0.1 eV of VASP's. Its effect on the slabs is untested.", "warnings": ["Nothing tests how far the two crystals would react in time, or whether this interface could be grown. Other faces, endings or oxygen contents can give very different values."], "substrate": {"formula": "GaN", "space_group": "F-43m", "lattice_lengths_A": [4.497, 4.497, 4.497], "face": "(110)", "cells_in_the_ending": 1, "outer_planes_before_relaxing": "GaN, GaN at 1.6 Å", "on_the_relaxed_bare_face": "each element's outermost atom lies at a depth of 0.0 Å for N and 0.2 Å for Ga", "hse06_gap_eV": 3.0, "r2scan_rvv10_gap_without_spin_orbit_coupling_eV": 2.14, "spin_orbit_coupling_included": true, "bare_ionisation_energy_eV": 6.66, "bare_electron_affinity_eV": 3.66}, "film": {"formula": "Pd", "space_group": "Fm-3m", "lattice_lengths_A": [3.897, 3.897, 3.897], "face": "(110)", "cells_in_the_ending": 1, "outer_planes_before_relaxing": "Pd, Pd at 1.4 Å, Pd at 2.8 Å", "note": "The lattice lengths are the unstrained crystal's, and the bare levels the strained film's.", "bare_work_function_eV": 4.87}, "fit": "4 cells of Pd(110) on 3 of GaN(110), with [1-10] along [1-1-2], in 42.9 Å² and 108 atoms; the film is strained by −0.1% and −0.1% in the plane and +0.3% along its normal", "values": {"electron_barrier_eV": 1.26, "hole_barrier_eV": 1.74, "work_of_separation_J_per_m2": 2.22, "shortest_distance_across_A": 2.15, "interface_dipole_eV": -0.06}, "standard_errors": {}, "definitions": {"electron_barrier_eV": "The substrate's conduction edge less the Fermi level.", "hole_barrier_eV": "The Fermi level less the substrate's valence edge.", "work_of_separation_J_per_m2": "The energy to part the interface into two relaxed slabs, with the film still strained.", "shortest_distance_across_A": "The shortest distance between an atom of the substrate and one of the film.", "interface_dipole_eV": "How far joining raises the film's levels against the substrate's, from where a common vacuum level puts them."}, "search": ["the learned potential PET-MAD, with D3's dispersion, relaxed 32 placings, and has a work of separation of 2.28 J/m² for this one", "GaN ends, before relaxing and in one cell of its face, in GaN, GaN at 1.6 Å"], "other_endings": [], "bonding": "shortest distance across 2.15 Å (Pd–N, the film's atom first); contacts within 1.17 times their covalent radii and 0.7 Å of both atoms' shortest: Pd–N 9.3 per nm² at 2.15–2.35 Å, Pd–Ga 9.3 per nm² at 2.35–2.57 Å", "structure": {"cell_A": [[3.18, 4.497, 0.0], [-6.359, 4.497, 0.0], [0.0, 0.0, 43.2]], "symbols": "Ga N Ga N Ga N Ga N Ga N Ga N Ga N Ga N Ga N Ga N Ga N Ga N Ga N Ga N Ga N Ga N Ga N Ga N Ga N Ga N Ga N Ga N Ga N Ga N Ga N Ga N Ga N Ga N Ga N Ga N Ga N Ga N Ga N Ga N Ga N Ga N Pd Pd Pd Pd Pd Pd Pd Pd Pd Pd Pd Pd Pd Pd Pd Pd Pd Pd Pd Pd Pd Pd Pd Pd Pd Pd Pd Pd Pd Pd Pd Pd Pd Pd Pd Pd", "substrate_atoms": 72, "positions_from_the_learned_potential_A": [[-1.59, 6.96, 6.76], [-3.18, 3.36, 6.53], [-3.18, 4.51, 8.09], [-1.59, 5.61, 8.13], [-1.59, 6.75, 9.74], [-3.18, 7.88, 9.71], [-3.18, 4.5, 11.3], [-1.59, 5.62, 11.3], [-1.59, 6.74, 12.89], [-3.18, 7.87, 12.89], [-0.0, 4.5, 14.48], [-1.59, 5.62, 14.48], [-1.59, 6.74, 16.07], [-3.18, 3.37, 16.07], [-3.18, 4.5, 17.66], [-1.59, 5.62, 17.66], [-1.59, 6.75, 19.23], [-3.18, 7.87, 19.25], [-3.17, 4.51, 20.8], [-1.59, 5.62, 20.81], [-1.61, 6.8, 22.37], [-3.21, 7.87, 22.42], [-3.09, 4.52, 23.8], [-1.64, 5.73, 23.93], [1.59, 2.47, 6.76], [-3.18, 7.86, 6.53], [0.0, 0.02, 8.09], [-4.77, 5.61, 8.13], [1.59, 2.26, 9.74], [0.0, 3.38, 9.71], [0.0, 0.0, 11.3], [-4.77, 5.62, 11.3], [1.59, 2.25, 12.89], [0.0, 3.37, 12.89], [-3.18, 4.5, 14.48], [-4.77, 5.62, 14.48], [1.59, 2.25, 16.07], [-3.18, 7.87, 16.07], [0.0, 0.0, 17.66], [-4.77, 5.62, 17.66], [-4.77, 6.74, 19.26], [-0.0, 3.36, 19.25], [-0.0, 0.0, 20.84], [-4.77, 5.62, 20.85], [1.59, 2.25, 22.47], [-0.01, 3.36, 22.41], [-3.15, 8.92, 24.08], [-4.76, 5.49, 23.93], [-1.59, 2.47, 6.76], [0.0, 3.36, 6.53], [0.0, 4.51, 8.09], [1.59, 5.61, 8.13], [-1.59, 2.26, 9.74], [-3.18, 3.38, 9.71], [-0.0, 4.5, 11.3], [-1.59, 1.12, 11.3], [-1.59, 2.25, 12.89], [-3.18, 3.37, 12.89], [3.18, 4.5, 14.48], [1.59, 5.62, 14.48], [-1.59, 2.25, 16.07], [-0.0, 3.37, 16.07], [-0.0, 4.5, 17.66], [-1.59, 1.12, 17.66], [-1.59, 2.25, 19.25], [-3.18, 3.37, 19.24], [-0.0, 4.49, 20.82], [1.59, 5.61, 20.84], [-1.57, 2.2, 22.45], [-3.14, 3.32, 22.36], [-0.14, 4.53, 23.93], [1.64, 5.57, 24.06], [-0.83, 2.59, 36.67], [1.56, 2.59, 35.4], [-0.83, 2.6, 33.99], [1.55, 2.59, 32.61], [-0.83, 2.59, 31.27], [1.56, 2.58, 29.89], [-0.84, 2.59, 28.48], [1.54, 2.66, 27.16], [-0.85, 2.7, 25.58], [-4.01, 4.84, 36.67], [-1.62, 4.84, 35.4], [-4.01, 4.84, 33.99], [-1.63, 4.84, 32.61], [-4.01, 4.84, 31.27], [-1.64, 4.84, 29.89], [-4.0, 4.86, 28.53], [-1.58, 4.86, 27.12], [-4.08, 5.01, 25.89], [0.76, 4.84, 36.67], [-0.03, 0.34, 35.4], [0.76, 4.84, 33.99], [-0.04, 0.34, 32.61], [0.76, 4.84, 31.27], [-0.04, 0.34, 29.89], [0.75, 4.85, 28.57], [0.02, 0.32, 27.15], [0.89, 4.95, 26.01], [-2.42, 7.09, 36.67], [-3.21, 2.59, 35.4], [-2.42, 7.09, 33.99], [-3.22, 2.59, 32.61], [-2.42, 7.09, 31.27], [-3.22, 2.6, 29.88], [-2.4, 7.08, 28.48], [-3.21, 2.69, 27.11], [-2.29, 7.04, 25.58]], "relaxed_positions_A": [[-1.59, 6.96, 6.76], [-3.18, 3.36, 6.53], [-3.18, 4.51, 8.09], [-1.59, 5.61, 8.13], [-1.59, 6.75, 9.74], [-3.18, 7.88, 9.71], [-3.18, 4.5, 11.3], [-1.59, 5.62, 11.3], [-1.59, 6.74, 12.89], [-3.18, 7.87, 12.89], [0.0, 4.5, 14.48], [-1.59, 5.62, 14.48], [-1.59, 6.74, 16.07], [-3.18, 3.37, 16.07], [-3.18, 4.5, 17.66], [-1.59, 5.62, 17.66], [-1.59, 6.75, 19.24], [-3.18, 7.87, 19.25], [-3.17, 4.51, 20.8], [-1.59, 5.62, 20.81], [-1.6, 6.8, 22.38], [-3.2, 7.88, 22.42], [-3.09, 4.53, 23.81], [-1.63, 5.72, 23.94], [1.59, 2.47, 6.76], [-3.18, 7.86, 6.53], [0.0, 0.02, 8.09], [-4.77, 5.61, 8.13], [1.59, 2.26, 9.74], [0.0, 3.38, 9.71], [0.0, 0.0, 11.3], [-4.77, 5.62, 11.3], [1.59, 2.25, 12.89], [0.0, 3.37, 12.89], [-3.18, 4.5, 14.48], [-4.77, 5.62, 14.48], [1.59, 2.25, 16.07], [-3.18, 7.87, 16.07], [0.0, 0.0, 17.66], [-4.77, 5.62, 17.66], [-4.77, 6.74, 19.26], [0.0, 3.36, 19.24], [0.0, 0.01, 20.85], [-4.77, 5.62, 20.85], [1.59, 2.26, 22.48], [-0.01, 3.36, 22.4], [-3.13, 8.94, 24.09], [-4.74, 5.5, 23.92], [-1.59, 2.47, 6.76], [0.0, 3.36, 6.53], [0.0, 4.51, 8.09], [1.59, 5.61, 8.13], [-1.59, 2.26, 9.74], [-3.18, 3.38, 9.71], [0.0, 4.5, 11.3], [-1.59, 1.12, 11.3], [-1.59, 2.25, 12.89], [-3.18, 3.37, 12.89], [3.18, 4.5, 14.48], [1.59, 5.62, 14.48], [-1.59, 2.25, 16.07], [0.0, 3.37, 16.07], [0.0, 4.5, 17.66], [-1.59, 1.12, 17.66], [-1.59, 2.24, 19.26], [-3.18, 3.37, 19.24], [-0.0, 4.49, 20.82], [1.59, 5.61, 20.84], [-1.57, 2.2, 22.46], [-3.14, 3.32, 22.36], [-0.13, 4.53, 23.94], [1.64, 5.57, 24.06], [-0.84, 2.59, 36.7], [1.55, 2.59, 35.43], [-0.84, 2.59, 34.02], [1.54, 2.59, 32.64], [-0.84, 2.59, 31.3], [1.55, 2.58, 29.91], [-0.85, 2.58, 28.51], [1.51, 2.66, 27.17], [-0.86, 2.71, 25.6], [-4.02, 4.83, 36.7], [-1.63, 4.84, 35.43], [-4.02, 4.84, 34.02], [-1.64, 4.84, 32.64], [-4.02, 4.84, 31.3], [-1.64, 4.84, 29.91], [-4.0, 4.86, 28.54], [-1.59, 4.85, 27.15], [-4.09, 5.01, 25.91], [0.75, 4.83, 36.7], [-0.04, 0.34, 35.43], [0.75, 4.84, 34.02], [-0.05, 0.34, 32.64], [0.75, 4.84, 31.3], [-0.04, 0.34, 29.91], [0.75, 4.85, 28.6], [0.01, 0.31, 27.16], [0.89, 4.97, 26.01], [-2.43, 7.08, 36.7], [-3.22, 2.59, 35.43], [-2.43, 7.09, 34.02], [-3.23, 2.59, 32.64], [-2.43, 7.08, 31.3], [-3.23, 2.6, 29.91], [-2.41, 7.08, 28.5], [-3.22, 2.68, 27.13], [-2.3, 7.04, 25.6]], "largest_force_eV_per_A": 0.071}, "run_times": ["structure search with the learned potential PET-MAD and D3 (108 atoms): 239 s on 16 vCPUs (AMD EPYC).", "r²SCAN+rVV10 potentials and edges of a bulk crystal in our DFT code (2 atoms): 6 s on 16 vCPUs (AMD EPYC).", "HSE06 band edges of a bulk crystal in our DFT code (2 atoms): 4 s on 16 vCPUs (AMD EPYC).", "r²SCAN+rVV10 relaxation of a slab in our DFT code, 3 runs (36 to 108 atoms): 47 to 138 s each on 16 vCPUs (AMD EPYC).", "r²SCAN+rVV10 single point of a slab in our DFT code, 3 runs (36 to 108 atoms): 34 to 210 s each on 16 vCPUs (AMD EPYC)."]}